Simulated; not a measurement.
{"property": "nucleation of a metal on a surface: a small cluster, flat against heaped", "metal": "Sb", "atoms": 3, "substrate": "bare InP(110)", "series": ["Sb clusters on bare InP(110), by the number of atoms", "Clusters of 3 atoms on bare InP(110), by the metal", "Clusters of 3 Sb atoms, by the substrate"], "slab": "The slab was cut from the bulk crystal, with 5 atomic layers and a bare, relaxed back. The lowest 2 are held. Its cell has 60 atoms.", "method": "Plane-wave PAW DFT, with a dipole correction, a 2×2 k-mesh shifted off Γ and 0.03 eV of Gaussian smearing, from which the energies are extrapolated to none. r²SCAN+rVV10 (cutoff 450 eV) chose the structures. PBEsol (420 eV) and rev-vdW-DF2 (420 eV) relaxed those again wherever they give a value, with no wider search. All are on r²SCAN+rVV10's lattice. In the DFT code each final energy had a search for lower electronic states with collinear spins, which doesn't try every magnetic order. There is no spin–orbit, zero-point or thermal term, and no vibrations were calculated. The free atom is in each method's lowest state, which needn't be the real atom's.", "search": "The learned potentials PET-MAD-S v1.6.0 and PET-OMat-S v1.0.0 (with D3) and a third one relaxed 370 random, grown and altered starts, and any that split or came within 4.3 Å of its periodic image was dropped. r²SCAN+rVV10 at 450 eV on a 1×1 k-mesh shifted off Γ began to relax 14 of their low structures, and went on with 8, of which 4 had the full settings. A potential also chose some of the relaxations' steps, but every structure here ends on DFT's own forces (at most 0.06 eV/Å, or 0.08 in the other relaxed methods).", "definitions": "A cluster is heaped if an atom sits on top of others, or stands over 1.2 Å above one and clearly further from the slab, so an upright one counts. Any other is called flat, and can be tilted, puckered or even three-dimensional. Either may be a saddle. One under which a bond of the slab has parted counts apart, as reacted. Reactions, alloying and defects weren't searched for. But for their difference, the energies are of the lower of flat and heaped, and a positive binding is a gain.", "known_errors": "This method missed our own marks against measurements. In r²SCAN+rVV10, dimers' binding on metals had a median error of 47% (0.09 eV; always guessing the measured median gives 34%), too strong in 6 of 14, with the right sign in 10 of 11 changes over 0.1 eV. Lone atoms' binding, nearly all on metals, had a median error of 26% (0.53 eV; always guessing the measured median gives 15%), too strong in 21 of 26, with the right sign in 48 of 62 changes over 0.1 eV. Whether the flat cluster of six is the lower gave the observed wetting in 50 of 59 pairs, and wrongly said 'wets' in 9 and 'does not wet' in 0, while guessing that metals alone are wetted gets 50. No nitride, silica or passivated face was among these. A search of twice the effort from another seed, on 25 random pairs of this sort, ended over 0.1 eV lower for 8 of 129 structures and as much higher for 1 (by at most 1.2 eV, or 11% of that one's binding against free atoms). It found 6 forms that the first hadn't, and missed 3. With a denser mesh (and a metal one layer thicker) or a wider sheet, the binding per atom of 12 clusters of four against free atoms moved by at most 0.09 eV (2%). Heaped less flat moved by at most 0.11 eV (10% of its mean size), but for one case whose new search missed the lowest heap, by 2.0 eV.", "energies_eV": {"heaped less flat, for the whole cluster (positive if flat is lower)": {"r²SCAN+rVV10": 0.68, "PBEsol": 0.62, "rev-vdW-DF2": 0.54}, "binding per atom, against lone adatoms": {"r²SCAN+rVV10": 0.56, "PBEsol": 0.56, "rev-vdW-DF2": 0.5}, "binding of the last atom, against a lone adatom": {"r²SCAN+rVV10": 0.99, "PBEsol": 0.86, "rev-vdW-DF2": 0.83}, "binding per atom, against free atoms": {"r²SCAN+rVV10": 2.58, "PBEsol": 2.81, "rev-vdW-DF2": 2.68}}, "agreement_on_the_sign": {"heaped less flat, for the whole cluster (positive if flat is lower)": "all 3 methods agree", "binding per atom, against lone adatoms": "all 3 methods agree"}, "structures_in_r²SCAN+rVV10": {"surface_cell_ang": [[12.49, 0.0], [0.0, 11.77]], "flat": {"shape": "planar", "raised_atoms": 0, "distances_between_neighbours_ang": [2.86, 2.87], "each_atom's_nearest_in_the_slab_ang": ["In 2.86", "P 2.63, In 2.96", "P 2.52"], "heights_over_the_clean_slab's_highest_atom_but_H_ang": [2.28, 1.53, 2.07], "largest_move_of_a_slab_atom_but_H_ang": 0.76, "bader_charge_e": 0.17, "atoms'_Hirshfeld_moments_muB": [0.0, 0.1, 0.7], "moment_of_the_cell_muB": 1.0, "highest_filled_and_lowest_empty_level_on_the_mesh_from_the_vacuum_eV": [-5.16, -4.07], "binding_within_the_cluster_lifted_off_and_frozen_eV": 3.7, "binding_of_that_frozen_cluster_to_the_slab_eV": 4.03, "distance_to_its_periodic_image_ang": 7.9, "atoms_from_its_middle_ang": ["Sb -1.17 -0.43 0.32", "Sb 1.24 -1.78 -0.43", "Sb -0.07 2.21 0.11"], "nearest_slab_atoms_ang": ["P 0.21 1.85 -2.37", "P 0.40 -3.60 -2.14", "In -2.00 0.50 -2.25", "In 2.30 0.32 -2.22"]}, "heaped": {"shape": "planar", "raised_atoms": 1, "distances_between_neighbours_ang": [2.68, 2.8], "each_atom's_nearest_in_the_slab_ang": ["P 2.48", "P 3.81", "In 2.98, In 2.99, P 3.25"], "heights_over_the_clean_slab's_highest_atom_but_H_ang": [1.42, 3.29, 1.52], "largest_move_of_a_slab_atom_but_H_ang": 0.51, "bader_charge_e": 0.06, "atoms'_Hirshfeld_moments_muB": [0.0, 0.0, 0.5], "moment_of_the_cell_muB": 1.0, "highest_filled_and_lowest_empty_level_on_the_mesh_from_the_vacuum_eV": [-5.19, -4.46], "binding_within_the_cluster_lifted_off_and_frozen_eV": 3.91, "binding_of_that_frozen_cluster_to_the_slab_eV": 3.14, "distance_to_its_periodic_image_ang": 7.7, "atoms_from_its_middle_ang": ["Sb 0.00 2.01 -0.66", "Sb 0.00 0.08 1.21", "Sb 0.00 -2.09 -0.55"], "nearest_slab_atoms_ang": ["P 0.00 0.45 -2.58", "In -2.11 -1.07 -2.40", "In 2.11 -1.07 -2.40"]}}, "lone_adatom": {"binding_against_the_free_atom_eV": {"r²SCAN+rVV10": 2.02, "PBEsol": 2.25, "rev-vdW-DF2": 2.18}, "in_r²SCAN+rVV10": {"each_atom's_nearest_in_the_slab_ang": ["P 2.59"], "heights_over_the_clean_slab's_highest_atom_but_H_ang": [1.0], "largest_move_of_a_slab_atom_but_H_ang": 0.43, "bader_charge_e": 0.03, "atoms'_Hirshfeld_moments_muB": [0.6], "moment_of_the_cell_muB": 1.0, "highest_filled_and_lowest_empty_level_on_the_mesh_from_the_vacuum_eV": [-5.3, -4.4]}}, "free_atom's_unpaired_electrons": {"r²SCAN+rVV10": 3.0, "PBEsol": 3.0, "rev-vdW-DF2": 3.0, "HSE06+D3(BJ)": 3.0}, "clean_slab_in_r²SCAN+rVV10": {"band_edges_from_the_vacuum_on_a_2x2_mesh_through_Gamma_eV": [-5.41, -4.07]}, "other_runs": "Those of the lone adatom, the clean slab and the other references are in this pair's record of two atoms, and each smaller cluster's in its own.", "run_times": ["relaxations with a learned potential, and not DFT, 4 runs (63 atoms): 1 to 8 s each on one shared H100.", "search for a cluster's structures on the learned potential PET-MAD-S v1.6.0 (63 atoms): 281 s on 8 vCPUs (Intel Xeon).", "search for a cluster's structures on the learned potential PET-OMat-S v1.0.0 (63 atoms): 170 s on 8 vCPUs (Intel Xeon).", "r²SCAN+rVV10 points of a first look at a cluster, in the DFT code, 8 runs (63 atoms): 11 s each on one H100.", "r²SCAN+rVV10 points of a first look at a cluster (first steps chosen on PET-MAD-S v1.6.0, corrected to them), in the DFT code, 4 runs (63 atoms): 18 to 21 s each on one H100.", "r²SCAN+rVV10 points of a first look at a cluster (first steps chosen on PET-OMat-S v1.0.0, corrected to them), in the DFT code, 2 runs (63 atoms): 16 s each on one H100.", "r²SCAN+rVV10 points that relax a cluster (first steps chosen on PET-OMat-S v1.0.0, corrected to them), in the DFT code (63 atoms): 22 s on one H100.", "r²SCAN+rVV10 points that relax a cluster (first steps chosen on PET-MAD-S v1.6.0, corrected to them), in the DFT code, 2 runs (63 atoms): 15 to 22 s each on one H100.", "r²SCAN+rVV10 points that relax a cluster, with the search for lower states (first steps chosen on PET-OMat-S v1.0.0, corrected to them), in the DFT code (63 atoms): 28 s on one H100.", "r²SCAN+rVV10 points that relax a cluster, with the search for lower states, in the DFT code, 2 runs (63 atoms): 18 to 19 s each on one H100.", "r²SCAN+rVV10 points that relax a cluster, with the search for lower states (first steps chosen on PET-MAD-S v1.6.0, corrected to them), in the DFT code (63 atoms): 22 s on one H100.", "PBEsol points that relax a cluster, with the search for lower states (first steps chosen on PET-OMat-S v1.0.0, corrected to them), in the DFT code (63 atoms): 19 s on one H100.", "rev-vdW-DF2 points that relax a cluster, with the search for lower states (first steps chosen on PET-OMat-S v1.0.0, corrected to them), in the DFT code (63 atoms): 22 s on one H100.", "r²SCAN+rVV10 single points of a cluster lifted off its slab, with the search for lower states, in the DFT code, 2 runs (3 atoms): 9 s each on one H100.", "PBEsol points that relax a cluster, with the search for lower states, in the DFT code (63 atoms): 15 s on one H100.", "rev-vdW-DF2 points that relax a cluster, with the search for lower states, in the DFT code (63 atoms): 17 s on one H100."]}